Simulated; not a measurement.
{"material": "P4/nmm CuMnAs(001) on P-1 Nb₂Se₉(001)", "family": "metals on semiconductors and insulators", "design": {"substrate": "Nb2Se9", "film": "CuMnAs", "fit": 1}, "method": "One abrupt interface between two stoichiometric slabs in vacuum, at 0 K, with the film strained to the substrate. Indices are on the axes of each space group's standard setting. Each crystal was relaxed beforehand in r²SCAN+rVV10 in VASP. The learned potential PET-MAD ranked its faces and endings, and with D3 chose the arrangement, and but for magnetic metals and some other magnets set the film's thinning and inner displacements and each slab's far face, which DFT holds as they are. r²SCAN+rVV10 in our DFT code (PAW, 480 eV, dipole correction) relaxed up to 6 Å on each side of the interface, and the same atoms of each slab alone, for up to three pairs of endings. The values are those of the pair with the highest work of separation less the cost of its two cuts, which is the potential's less what the bare slabs gain in DFT. Band edges are those of the unstrained bulk crystals in HSE06, plus any spin–orbit shift from r²SCAN in VASP, lined up by the atoms' potentials in each slab's middle, and followed to the interface along any field there.", "check_against_measurements": {"summary": "The barriers were compared with published measurements on 249 pairs, whatever face was measured and with a pair's two barriers related by its measured gap, and were 0.45 eV off for electrons and 0.53 for holes (root mean square), with the largest misses on wide gaps. Their differences between two substrates under one metal beat predicting none, though for electrons only narrowly without the gaps of over 5 eV, but those between two metals on one substrate didn't: they were 0.44 eV off against 0.38, though 70% of those measured at 0.2 eV or more had the right sign. The works were compared with those of 62 pairs, mostly from liquid drops on ceramics or glass and then raised by 28% (the median by which the solid metals' calculated surface energies exceed their liquids' measured surface tensions), and were 0.76 J/m² too high on average, most of all on nitrides, SiC and diamond, and their differences were worse than predicting none (1.04 against 0.54 J/m²). The dipole is unchecked. Where two metals' barriers were calculated to differ by 0.65 eV or more, the measured difference was typically a third of that, so a ranking of metals is the calculation's, and may not hold in real contacts. The 25 electron barriers that were calculated at 0.6 eV or less, with 1.5 eV or more for holes, were 0.5 eV too low on average. About a fifth of the library was added after this comparison: most of its magnets, ordered alloys and semimetals, every crystal of over 24 atoms, and those with Pr, Nd or a noble gas. Eleven electron barriers with those metals, seven of them Cr's, were then 0.77 eV off, or 0.43 without Cr on BN, which was 2.2 eV too low. Three more were stopped unfinished.", "properties": {"electron barrier": {"bar": "missed, with an error in a change of substrate of 0.63 eV, against a bar of 0.40 and 1.31 for predicting no change", "least_change_taken_as_resolved": "0.65 eV"}, "hole barrier": {"bar": "missed, with an error in a change of substrate of 0.80 eV, against a bar of 0.40 and 1.71 for predicting no change", "least_change_taken_as_resolved": "0.8 eV"}}, "failed": {"a barrier's change between two metals on one substrate": "an error of 0.44 eV, against a bar of 0.40 and 0.38 for predicting no change", "work of separation": "an error in a change of 1.04 J/m², against a bar of 0.45 and 0.54 for predicting no change"}}, "known_limit": "Against measurements of liquid metals on crystals with a gap, this method's works of separation did worse than predicting no change. They are those of ideal, clean faces, and can be many times the measured ones, above all on diamond, SiC and nitrides.", "warnings": ["r²SCAN often makes a magnetic metal's moments too large, as it may CuMnAs's.", "Nothing tests how far the two crystals would react in time, or whether this interface could be grown. Other faces, endings or oxygen contents can give very different values."], "caution": "Some of these results are doubtful; see the notes after them.", "substrate": {"formula": "Nb2Se9", "space_group": "P-1", "lattice_lengths_A": [8.204, 8.385, 8.469], "face": "(001)", "cells_in_the_ending": 1, "outer_planes_before_relaxing": "Se₂, NbSe₂ at 2.3 Å (the cut goes through a plane of Se₄, and leaves it partly filled, with Se₂)", "on_the_relaxed_bare_face": "each element's outermost atom lies at a depth of 0.0 Å for Se and 2.0 Å for Nb", "hse06_gap_eV": 1.49, "r2scan_rvv10_gap_without_spin_orbit_coupling_eV": 0.92, "spin_orbit_coupling_included": true, "bare_ionisation_energy_eV": 6.03, "bare_electron_affinity_eV": 4.54}, "film": {"formula": "CuMnAs", "space_group": "P4/nmm", "lattice_lengths_A": [3.777, 3.777, 6.269], "face": "(001)", "cells_in_the_ending": 1, "outer_planes_before_relaxing": "Cu₂, As at 1.7 Å, Mn at 2.1 Å", "on_the_relaxed_bare_face": "each element's outermost atom lies at a depth of 0.0 Å for Cu, 1.6 Å for As and 2.0 Å for Mn", "space_group_note": "The group is that without the spins. The cell was relaxed in a magnetic order of lower symmetry.", "note": "The lattice lengths are the unstrained crystal's, and the bare levels the strained film's.", "bare_work_function_eV": 4.84}, "fit": "5 cells of CuMnAs(001) on 1 of Nb₂Se₉(001), with [2-10] along [100], in 68.7 Å² and 126 atoms; the film is strained by +0.4% and −4.0% in the plane and +2.0% along its normal", "values": {"electron_barrier_eV": 0.61, "hole_barrier_eV": 0.87, "work_of_separation_J_per_m2": 2.31, "shortest_distance_across_A": 2.39, "interface_dipole_eV": -0.32}, "standard_errors": {}, "definitions": {"electron_barrier_eV": "The substrate's conduction edge less the Fermi level.", "hole_barrier_eV": "The Fermi level less the substrate's valence edge.", "work_of_separation_J_per_m2": "The energy to part the interface into two relaxed slabs, with the film still strained.", "shortest_distance_across_A": "The shortest distance between an atom of the substrate and one of the film.", "interface_dipole_eV": "How far joining raises the film's levels against the substrate's, from where a common vacuum level puts them."}, "search": ["the learned potential PET-MAD, with D3's dispersion, relaxed 32 placings of 2 pairs of endings, and has a work of separation of 2.51 J/m² for this one", "Nb₂Se₉ ends, before relaxing and in one cell of its face, in Se₂, NbSe₂ at 2.3 Å (the cut goes through a plane of Se₄, and leaves it partly filled, with Se₂)", "CuMnAs ends, before relaxing and in one cell of its face, in Cu₂, As at 1.7 Å, Mn at 2.1 Å", "the potential has no spin, and was given Ti in place of Mn", "in the search, magnetic CuMnAs kept its bulk's structure throughout"], "other_endings": [], "bonding": "shortest distance across 2.39 Å (Cu–Se, the film's atom first); contacts within 1.17 times their covalent radii and 0.7 Å of both atoms' shortest: Cu–Se 29.1 per nm² at 2.39–2.78 Å, Cu–Nb 5.8 per nm² at 2.85–3.03 Å", "magnetism": ["bulk CuMnAs is antiferromagnetic, with 4.0 µB on Mn, which came lowest from 8 collinear starts in VASP's r²SCAN before it was relaxed, by 18 meV for each magnetic atom; longer and non-collinear orders weren't tried, and the real crystal's may differ", "in our DFT code's spheres, which differ from VASP's, its magnetic atoms nearest the interface have 3.9 to 4.0 µB on Mn, against 3.8 µB on Mn at the bare face; inside the slab they have 3.9 µB on Mn", "CuMnAs's cells are counted as magnetic ones, and its slab's moments needn't cancel", "with spins started as in the bulk, the joined cell has −0.7 µB, and its parts 1.8"], "moments_of_the_structures_atoms_bohr_magnetons": [-0.1, -0.13, -0.03, -0.04, 0.03, -0.01, -0.03, -0.0, -0.08, -0.03, 0.0, 0.0, -0.0, -0.07, -0.01, -0.0, -0.0, -0.0, -0.0, -0.0, -0.0, 0.0, -0.0, -0.0, -0.0, 0.0, -0.0, -0.0, 0.0, -0.0, -0.0, -0.0, 0.0, 0.0, -0.0, -0.0, -0.0, -0.0, -0.0, -0.0, 0.0, 0.0, -0.0, 0.0, 0.0, -0.0, 0.0, -0.0, 0.0, -0.0, 0.0, 0.01, -0.02, 0.0, -0.0, 0.0, -0.01, 0.14, -0.0, 0.01, -0.03, 0.28, -0.02, -0.03, -0.01, -0.04, -0.08, 4.0, -3.9, 0.04, 0.01, -0.0, -0.0, 3.89, -3.91, -0.0, -0.03, -0.04, -0.08, 4.0, -3.89, 0.04, 0.01, 0.0, 0.0, 3.89, -3.86, -0.01, -0.03, -0.03, -0.08, 4.0, -3.9, 0.04, 0.01, 0.0, -0.0, 3.87, -3.92, -0.01, -0.01, -0.03, -0.08, 4.0, -3.9, 0.04, 0.01, -0.0, 0.0, 3.87, -3.9, -0.01, -0.02, -0.04, -0.08, 4.0, -3.9, 0.04, 0.01, -0.0, -0.0, 3.89, -3.95, -0.01, -0.03, -0.04], "structure": {"cell_A": [[8.204, 0.0, 0.0], [-0.328, 8.379, 0.0], [0.0, 0.0, 51.84]], "symbols": "Se Se Se Se Nb Se Se Se Nb Se Se Se Se Nb Se Se Se Se Se Nb Se Se Se Se Nb Se Se Se Se Se Nb Se Se Se Se Nb Se Se Se Se Se Nb Se Se Se Se Nb Se Se Se Se Se Nb Se Se Se Se Nb Se Se Se Nb Se Se Se Se As Mn Mn As Cu Cu As Mn Mn As Cu Cu As Mn Mn As Cu Cu As Mn Mn As Cu Cu As Mn Mn As Cu Cu As Mn Mn As Cu Cu As Mn Mn As Cu Cu As Mn Mn As Cu Cu As Mn Mn As Cu Cu As Mn Mn As Cu Cu", "substrate_atoms": 66, "positions_from_the_learned_potential_A": [[4.67, 4.09, 6.53], [6.63, 2.85, 6.58], [1.27, 1.84, 8.61], [4.17, 0.46, 8.46], [5.07, 2.66, 8.58], [2.61, 3.65, 9.29], [7.26, 2.11, 9.85], [1.62, 7.34, 10.78], [2.87, 1.46, 10.77], [5.16, 2.91, 11.12], [0.77, 2.37, 12.05], [3.61, 7.69, 11.92], [7.1, 7.56, 12.7], [1.73, 0.14, 13.12], [2.81, 2.48, 13.24], [6.26, 0.4, 14.34], [1.56, 6.19, 14.54], [5.1, 5.22, 14.57], [7.13, 4.11, 14.66], [7.18, 6.67, 15.3], [0.46, 0.72, 15.42], [2.6, 8.11, 15.44], [2.4, 3.19, 16.84], [4.87, 2.21, 16.86], [6.03, 4.63, 16.98], [6.08, 7.2, 17.63], [-0.09, 6.08, 17.72], [3.45, 5.12, 17.74], [7.28, 2.52, 17.94], [2.61, 0.33, 19.1], [3.59, 2.77, 19.16], [6.09, 3.76, 19.58], [1.4, 3.68, 20.3], [4.57, 0.6, 20.32], [8.08, 0.53, 21.04], [2.38, 1.51, 21.46], [3.36, 3.96, 21.51], [6.89, 1.77, 22.68], [2.19, 7.55, 22.87], [5.73, 6.58, 22.9], [7.77, 5.47, 22.99], [7.82, 8.04, 23.63], [1.1, 2.08, 23.76], [3.57, 1.1, 23.78], [3.04, 4.55, 25.17], [5.51, 3.57, 25.19], [6.66, 5.99, 25.32], [7.04, 0.18, 25.96], [0.54, 7.45, 26.05], [4.09, 6.48, 26.08], [7.92, 3.88, 26.27], [3.37, 1.64, 27.39], [4.28, 4.1, 27.5], [6.71, 5.2, 27.86], [2.05, 4.82, 28.65], [5.35, 1.94, 28.73], [0.99, 1.22, 29.66], [3.09, 2.68, 29.73], [3.97, 5.14, 29.94], [7.67, 2.97, 29.91], [3.27, 1.9, 32.31], [0.74, 2.53, 31.98], [1.42, 5.06, 32.58], [6.42, 3.48, 32.66], [0.01, 0.1, 32.63], [4.65, 6.86, 32.71], [1.43, 5.15, 45.31], [0.71, 2.63, 44.82], [1.43, 5.15, 42.78], [0.71, 2.63, 42.29], [2.32, 3.47, 40.6], [8.03, 4.31, 40.6], [1.43, 5.15, 38.92], [0.71, 2.63, 38.43], [1.43, 5.15, 36.38], [0.71, 2.63, 35.9], [2.32, 3.47, 34.21], [8.03, 4.31, 34.21], [3.2, 1.8, 45.31], [2.15, 7.66, 44.82], [3.2, 1.8, 42.78], [2.15, 7.66, 42.29], [4.09, 0.12, 40.6], [1.6, 0.96, 40.6], [3.2, 1.8, 38.92], [2.15, 7.66, 38.43], [3.2, 1.8, 36.38], [2.15, 7.66, 35.9], [4.09, 0.12, 34.21], [1.6, 0.96, 34.21], [6.42, 3.47, 45.31], [5.7, 0.96, 44.82], [6.42, 3.47, 42.78], [5.7, 0.96, 42.29], [7.31, 1.8, 40.6], [4.81, 2.63, 40.6], [6.42, 3.47, 38.92], [5.7, 0.96, 38.43], [6.42, 3.47, 36.38], [5.7, 0.96, 35.9], [7.31, 1.8, 34.21], [4.81, 2.63, 34.21], [8.19, 0.12, 45.31], [7.14, 5.99, 44.82], [8.19, 0.12, 42.78], [7.14, 5.99, 42.29], [0.55, 6.82, 40.6], [6.26, 7.66, 40.6], [8.19, 0.12, 38.92], [7.14, 5.99, 38.43], [8.19, 0.12, 36.38], [7.14, 5.99, 35.9], [0.55, 6.82, 34.21], [6.26, 7.66, 34.21], [4.65, 6.82, 45.31], [3.93, 4.31, 44.82], [4.65, 6.82, 42.78], [3.93, 4.31, 42.29], [5.53, 5.15, 40.6], [3.04, 5.99, 40.6], [4.65, 6.82, 38.92], [3.93, 4.31, 38.43], [4.65, 6.82, 36.38], [3.93, 4.31, 35.9], [5.53, 5.15, 34.21], [3.04, 5.99, 34.21]], "relaxed_positions_A": [[4.67, 4.09, 6.53], [6.63, 2.85, 6.58], [1.27, 1.84, 8.61], [4.17, 0.46, 8.46], [5.07, 2.66, 8.58], [2.61, 3.65, 9.29], [7.26, 2.11, 9.85], [1.62, 7.34, 10.78], [2.87, 1.46, 10.77], [5.16, 2.91, 11.12], [0.77, 2.37, 12.05], [3.61, 7.69, 11.92], [7.1, 7.56, 12.7], [1.73, 0.14, 13.12], [2.81, 2.48, 13.24], [6.26, 0.4, 14.34], [1.56, 6.19, 14.54], [5.1, 5.22, 14.57], [7.13, 4.11, 14.66], [7.18, 6.67, 15.3], [0.46, 0.72, 15.42], [2.6, 8.11, 15.44], [2.4, 3.19, 16.84], [4.87, 2.21, 16.86], [6.03, 4.63, 16.98], [6.08, 7.2, 17.63], [-0.09, 6.08, 17.72], [3.45, 5.12, 17.74], [7.28, 2.52, 17.94], [2.61, 0.33, 19.1], [3.59, 2.77, 19.16], [6.09, 3.76, 19.58], [1.4, 3.68, 20.3], [4.57, 0.6, 20.32], [8.08, 0.53, 21.04], [2.38, 1.51, 21.46], [3.36, 3.96, 21.51], [6.89, 1.77, 22.68], [2.19, 7.55, 22.87], [5.73, 6.58, 22.9], [7.77, 5.47, 22.99], [7.82, 8.04, 23.63], [1.1, 2.08, 23.76], [3.57, 1.1, 23.78], [3.04, 4.55, 25.17], [5.51, 3.57, 25.19], [6.66, 5.99, 25.32], [7.04, 0.18, 25.96], [0.54, 7.45, 26.05], [4.09, 6.48, 26.08], [7.92, 3.88, 26.27], [3.37, 1.63, 27.38], [4.28, 4.09, 27.49], [6.71, 5.21, 27.87], [2.05, 4.85, 28.62], [5.34, 1.94, 28.73], [0.97, 1.21, 29.66], [3.08, 2.72, 29.72], [3.97, 5.18, 29.92], [7.68, 2.99, 29.89], [3.27, 1.91, 32.27], [0.66, 2.51, 32.02], [1.41, 5.04, 32.56], [6.4, 3.46, 32.68], [0.03, 0.1, 32.66], [4.68, 6.88, 32.69], [1.43, 5.15, 45.31], [0.71, 2.64, 44.83], [1.43, 5.15, 42.78], [0.71, 2.64, 42.29], [2.32, 3.47, 40.61], [8.03, 4.31, 40.61], [1.44, 5.16, 38.89], [0.72, 2.63, 38.43], [1.44, 5.15, 36.38], [0.72, 2.63, 35.94], [2.32, 3.44, 34.19], [8.02, 4.32, 34.29], [3.2, 1.8, 45.31], [2.15, 7.66, 44.83], [3.2, 1.8, 42.78], [2.15, 7.66, 42.29], [4.09, 0.12, 40.61], [1.6, 0.96, 40.61], [3.21, 1.79, 38.89], [2.15, 7.67, 38.4], [3.21, 1.79, 36.38], [2.15, 7.66, 35.89], [4.07, 0.13, 34.17], [1.62, 0.95, 34.29], [6.42, 3.47, 45.31], [5.7, 0.96, 44.83], [6.42, 3.47, 42.78], [5.7, 0.96, 42.29], [7.31, 1.8, 40.61], [4.81, 2.64, 40.61], [6.42, 3.48, 38.89], [5.7, 0.97, 38.42], [6.41, 3.49, 36.38], [5.67, 0.97, 35.92], [7.27, 1.79, 34.27], [4.74, 2.59, 34.22], [8.19, 0.12, 45.31], [7.14, 5.99, 44.83], [8.19, 0.12, 42.78], [7.14, 5.99, 42.29], [0.55, 6.83, 40.61], [6.26, 7.66, 40.61], [8.19, 0.12, 38.9], [7.15, 5.99, 38.42], [8.18, 0.11, 36.41], [7.15, 6.0, 35.94], [0.58, 6.76, 34.2], [6.26, 7.69, 34.3], [4.65, 6.83, 45.31], [3.93, 4.31, 44.83], [4.65, 6.83, 42.78], [3.93, 4.31, 42.29], [5.53, 5.15, 40.61], [3.04, 5.99, 40.61], [4.65, 6.82, 38.89], [3.92, 4.31, 38.4], [4.64, 6.81, 36.36], [3.92, 4.29, 35.89], [5.56, 5.19, 34.21], [3.06, 5.94, 34.2]], "largest_force_eV_per_A": 0.07}, "notes_on_the_results": {"warnings": ["The slab of Nb₂Se₉ carries a field, by which its levels are put 0.33 eV lower at the interface than in its middle. The values are less sure for that.", "Alone, the slab of Nb₂Se₉ has states deep in its gap, as a face that isn't fully reconstructed does. Its bare levels, the dipole and the work may therefore be far from a real surface's, and so may the line-up where the crystals hardly bond.", "The joined cell has rearranged, moving an atom of Se in Nb₂Se₉ by 4.3 Å, and another search could end elsewhere.", "The crystals have begun to react or mix, and the values include that. These atoms have lost at least half of their shortest bonds to their own crystal, and are bonded to the other: 4 Se of Nb₂Se₉ (from Se to Cu) and 1 Se of Nb₂Se₉ (from Nb to Cu)."]}, "run_times": ["structure search with the learned potential PET-MAD and D3 (126 atoms): 318 s on 16 vCPUs (Intel Xeon).", "r²SCAN+rVV10 potentials and edges of a bulk crystal in our DFT code (22 atoms): 24 s on 16 vCPUs (AMD EPYC).", "HSE06 band edges of a bulk crystal in our DFT code (22 atoms): 25 s on 60 vCPUs (AMD EPYC).", "r²SCAN+rVV10 relaxation of a slab in our DFT code, 3 runs (60 to 126 atoms): 104 to 1,069 s each on 16 vCPUs (Intel Xeon).", "r²SCAN+rVV10 single point of a slab in our DFT code (126 atoms): 984 s on 60 vCPUs (Intel Xeon).", "r²SCAN+rVV10 single point of a slab in our DFT code, 2 runs (60 to 66 atoms): 54 to 170 s each on 16 vCPUs (Intel Xeon)."]}